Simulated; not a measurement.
{"reaction": "Rh(OH)2Cl + H2O → Rh(OH)3 + HCl", "what": "Protolysis in the gas: the OH of H2O takes the place of Cl on Rh, and that leaves with its H.", "about": "One reaction of two uncharged molecules in the gas. The first is a precursor for atomic layer or chemical vapour deposition, a fragment of one or the product of its earlier exchanges, and the other a co-reactant, etchant, by-product or radical that it may meet. Such reactions run where doses overlap, and are only analogues of those on a surface. The reaction was listed by rule, so the same pair may react faster in another way, and its molecules may never have been made. Each is taken as a monomer, though some, such as BH3 and many of Al's, dimerise. Formulas show which atoms are joined, and no multiple bonds.", "method": {"program": "PySCF 2.15.1, in Gaussian basis sets with density fitting. Elements beyond Kr have scalar-relativistic core potentials, and lighter ones no relativity.", "search": "The learned potential OrbMol-v2 searched each molecule's shapes, conformers and spins. It sought the path from random guesses with the bonds half made, and by drawing the free molecules together, and followed each saddle down on both sides. Isomers of one complex are taken to interconvert freely.", "structures": "The lowest few forms of each molecule and the lowest path's saddles were relaxed in ωB97X-D3(BJ), in def2-TZVP with def2-SVP on C and H. So were that path's intermediates, and the reactants' complex and the deepest one where the potential binds them by over 34 kJ/mol, in one whole spin. That functional also gave the harmonic vibrations (by finite differences), the dipoles, the Mayer bond orders and the Hirshfeld charges, whose free atoms are spherical, spin-restricted Hartree–Fock ones.", "energies": "Single points on those structures in def2-TZVPD, with no counterpoise correction. ωB97M-V is the main method, and each molecule has the spin that is lowest in it. Open shells are unrestricted, and so is a singlet saddle, pair's complex or molecule with a partly filled d shell, where ωB97X-D3(BJ) finds that lower. Those states were tested for stability only in that functional, from which the others start. The d⁰ molecules of Cr, Ru and Os were tested too, unless a doubt says otherwise, but are taken as open shells only where all four functionals prefer that by 8 kJ/mol or more, since exact exchange favours it. Other singlet molecules are restricted and untested. r²SCAN has no exact exchange, and usually puts barriers too low. Spin–orbit coupling is left out, but for the levels of free O, OH and halogen atoms, which are from separate first-order PBE0 runs in our DFT code.", "CCSD(T)": "On restricted Hartree–Fock orbitals with a frozen core, in def2-TZVPP, plus MP2's change on going to def2-QZVPP. It isn't extrapolated to a complete basis. Transition metals' outer s and p shells, and the d shells of Ga to Br and In to I, are correlated in these valence bases with no counterpoise correction, which overbinds their saddles and complexes (by up to 26 kJ/mol, or 39%, in a few tests in MP2).", "thermal_terms": "Ideal gases at 1 bar, of rigid rotors with unscaled harmonic vibrations, each in one conformer. The entropy of modes under about 100 cm⁻¹ is damped by Grimme's formula. All the methods share these terms.", "rates": "Transition-state theory from the free reactants over each saddle, with Eckart's tunnelling. That is in series with their meeting, as hard spheres 5 Å across, and with the products' parting, by detailed balance with such a meeting (or for a single product, with its falling apart at kT/h). They're forward rates, in the limit of high pressure, with any complex in a steady state. An error of 10 kJ/mol changes one eightfold at 300 °C. The shared entropies' error can be tenfold too, and isn't in the spread."}, "known_errors": ["Against measurements on small molecules, ωB97M-V missed three of our five marks. Its reaction enthalpies are off by 7 kJ/mol on average (8%) in 27 cases with no transition metal, which passed, and by 20 (24%) in 14 with one, which missed. Its 16 rates of abstraction are off threefold on average, which passed. Its 12 other rates are off twentyfold, and their changes between like cases by 106%, which missed. The worst are its only two of transition metals: Ti(NMe2)4 with NH3 is ten million times too slow, for no known reason, and Fe(CO)4 with H2, which changes spin, 20,000 times too fast. Its 20 activation energies are off by 7 kJ/mol (42%), which missed. In that order CCSD(T), which lacks that Ti case, is off by 6%, 16%, elevenfold, eightfold and 21%. Four more cases have no calculated rate. Nearly all the rates are of silanes and germanes, and none is of Mo, W, Ru, Rh or Ir, nor of an exchange between centres, a silylation, an addition to an oxo or a transfer of O.", "In 47 random cases with a rate, most of them small, a separate search from other random starts gave one over ten times higher in 1 (2%), by 300,000 times, and over ten times lower in 2.", "DFT refines only the potential's lowest saddle for a stage, unless that fails. "], "molecules": {"Rh(OH)2Cl": {"spin": "singlet", "other_spins_over_it_kJ_mol": {"triplet": {"ωB97M-V": 25.7, "PW6B95-D3(BJ)": 17.9, "PBE0-D3(BJ)": 11.7, "r²SCAN-D4": 6.5}}, "reacting_bonds": ["Rh–Cl 2.22 Å, order 0.97"], "charges_e": ["Rh +0.56"], "dipole_D": 1.31, "symmetry_number": 1}, "H2O": {"spin": "singlet", "reacting_bonds": ["H–O 0.96 Å, order 1.00"], "dipole_D": 2.05, "symmetry_number": 2}, "Rh(OH)3": {"spin": "singlet", "other_spins_over_it_kJ_mol": {"triplet": {"ωB97M-V": 32.0, "PW6B95-D3(BJ)": 33.8, "PBE0-D3(BJ)": 32.8, "r²SCAN-D4": 35.2}}, "reacting_bonds": ["Rh–O 1.82 Å, order 0.97"], "charges_e": ["Rh +0.51"], "dipole_D": 3.78, "symmetry_number": 3}, "HCl": {"spin": "singlet", "reacting_bonds": ["H–Cl 1.28 Å, order 0.99"], "dipole_D": 1.26, "symmetry_number": 1}}, "reaction_enthalpy_at_298_K_kJ_mol": {"ωB97M-V": 70.8, "PW6B95-D3(BJ)": 65.3, "PBE0-D3(BJ)": 60.6, "r²SCAN-D4": 44.0, "CCSD(T)": 50.2, "range": "26.8 kJ/mol, 46% of their mean size", "signs": "agree"}, "of_which_zero_point_kJ_mol": -4.1, "reaction_entropy_at_298_K_J_mol_K": -22.7, "ωB97M-V_reaction_free_energy_at_1_bar_kJ_mol": {"100 °C": 79.1, "200 °C": 81.1, "300 °C": 82.9, "400 °C": 84.5}, "paths": [{"whole_spin": "singlet", "tries": 276, "path": "The lowest found. A lower one may exist.", "stages": [{"saddle_between": "the reactants' complex and the products' complex, by descents in DFT", "imaginary_mode_cm-1": "495i", "enthalpy_over_the_free_reactants_at_298_K_kJ_mol": {"ωB97M-V": 48.5, "PW6B95-D3(BJ)": 54.1, "PBE0-D3(BJ)": 49.8, "r²SCAN-D4": 37.8, "CCSD(T)": 53.6, "range": "16.3 kJ/mol, 33% of their mean size", "signs": "agree"}, "of_which_zero_point_kJ_mol": -5.2, "entropy_at_298_K_J_mol_K": -147.5, "parting": ["Rh–Cl 2.51 Å, order 0.48", "H–O 1.44 Å, order 0.21"], "forming": ["Rh–O 1.92 Å, order 0.77", "H–Cl 1.41 Å, order 0.71"], "charge_on_the_first_reactants_atoms_e": 0.01, "structure_Å": "Rh 0.00 0.00 0.00; Cl -1.38 -2.01 -0.61; O -1.39 1.10 -0.51; H -1.02 1.98 -0.73; O 1.25 1.32 0.55; H 1.71 1.74 -0.18; O 1.06 -1.11 -1.16; H 1.50 -0.65 -1.89; H -0.13 -1.91 -1.24"}], "lowest_complexes_found": [{"what": "the reactants' complex", "enthalpy_over_the_free_reactants_at_298_K_kJ_mol": {"ωB97M-V": -69.9, "PW6B95-D3(BJ)": -63.9, "PBE0-D3(BJ)": -63.0, "r²SCAN-D4": -66.2, "range": "6.9 kJ/mol, 10% of their mean size", "signs": "agree"}, "entropy_at_298_K_J_mol_K": -144.4, "parting": ["Rh–Cl 2.23 Å, order 0.94", "H–O 0.97 Å, order 0.95"], "forming": ["Rh–O 2.17 Å, order 0.40", "H–Cl 2.66 Å, order 0.03"], "charge_on_the_first_reactants_atoms_e": -0.14}]}], "rates": {"°C": [100, 200, 300, 400], "log10_rate_constant_cm3_per_molecule_and_s": {"ωB97M-V": [-21.0, -19.3, -18.2, -17.4], "PW6B95-D3(BJ)": [-21.7, -19.9, -18.7, -17.8], "PBE0-D3(BJ)": [-21.1, -19.4, -18.3, -17.5], "r²SCAN-D4": [-19.4, -18.1, -17.2, -16.5], "CCSD(T)": [-21.6, -19.8, -18.6, -17.7], "range": [2.3, 1.8, 1.5, 1.3]}, "ωB97M-V_log10_chance_per_collision": [-11.8, -10.1, -9.0, -8.2], "ωB97M-V_limited_at_300_°C_by": "a saddle", "ωB97M-V_tunnelling_factor_at_the_highest_saddle": [1.0, 1.0, 1.0, 1.0]}, "run_times": ["search over shapes, conformers and spins, with the learned potential OrbMol-v2, 4 runs (2 to 7 atoms): 10 to 54 s each on 4 vCPUs (AMD EPYC, Intel Xeon).", "ωB97X-D3(BJ) relaxations and vibrations, and single points in four functionals, in PySCF, 2 runs (6 to 7 atoms): 1,860 to 1,990 s each on 16 vCPUs (AMD EPYC).", "ωB97X-D3(BJ) relaxations and vibrations, and single points in four functionals, in PySCF, 2 runs (2 to 3 atoms): 8 to 18 s each on 4 vCPUs (AMD EPYC).", "search for a reaction's path, with the learned potential OrbMol-v2, 2 runs (9 atoms): 285 to 324 s each on 16 vCPUs (AMD EPYC, Intel Xeon).", "ωB97X-D3(BJ) saddle search and vibrations, and single points in four functionals, in PySCF (9 atoms): 855 s on 8 vCPUs (AMD EPYC).", "ωB97X-D3(BJ) relaxation of a complex, its vibrations, and single points in four functionals, in PySCF (9 atoms): 667 s on 8 vCPUs (Intel Xeon).", "CCSD(T) in a triple-zeta basis, and MP2 in that and a quadruple-zeta one, in PySCF, 3 runs (6 to 9 atoms): 251 to 1,139 s each on 8 vCPUs (AMD EPYC).", "CCSD(T) in a triple-zeta basis, and MP2 in that and a quadruple-zeta one, in PySCF, 2 runs (2 to 3 atoms): 4 to 5 s each on 4 vCPUs (AMD EPYC)."]}